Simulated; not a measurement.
{"reaction": "HfF4 + Si2Cl6 → Hf(SiCl3)F3 + SiCl3F", "what": "Silylation in the gas: F on Hf changes places with SiCl3 on the Si of Si2Cl6.", "about": "One reaction of two uncharged molecules in the gas. The first is a precursor for atomic layer or chemical vapour deposition, a fragment of one or the product of its earlier exchanges, and the other a co-reactant, etchant, by-product or radical that it may meet. Such reactions run where doses overlap, and are only analogues of those on a surface. The reaction was listed by rule, so the same pair may react faster in another way, and its molecules may never have been made. Each is taken as a monomer, though some, such as BH3 and many of Al's, dimerise. Formulas show which atoms are joined, and no multiple bonds.", "method": {"program": "PySCF 2.15.1, in Gaussian basis sets with density fitting. Elements beyond Kr have scalar-relativistic core potentials, and lighter ones no relativity.", "search": "The learned potential OrbMol-v2 searched each molecule's shapes, conformers and spins. It sought the path from random guesses with the bonds half made, and by drawing the free molecules together, and followed each saddle down on both sides. Isomers of one complex are taken to interconvert freely.", "structures": "The lowest few forms of each molecule and the lowest path's saddles were relaxed in ωB97X-D3(BJ), in def2-TZVP with def2-SVP on C and H. So were that path's intermediates, and the reactants' complex and the deepest one where the potential binds them by over 34 kJ/mol, in one whole spin. That functional also gave the harmonic vibrations (by finite differences), the dipoles, the Mayer bond orders and the Hirshfeld charges, whose free atoms are spherical, spin-restricted Hartree–Fock ones.", "energies": "Single points on those structures in def2-TZVPD, with no counterpoise correction. ωB97M-V is the main method, and each molecule has the spin that is lowest in it. Open shells are unrestricted, and so is a singlet saddle, pair's complex or molecule with a partly filled d shell, where ωB97X-D3(BJ) finds that lower. Those states were tested for stability only in that functional, from which the others start. The d⁰ molecules of Cr, Ru and Os were tested too, unless a doubt says otherwise, but are taken as open shells only where all four functionals prefer that by 8 kJ/mol or more, since exact exchange favours it. Other singlet molecules are restricted and untested. r²SCAN has no exact exchange, and usually puts barriers too low. Spin–orbit coupling is left out, but for the levels of free O, OH and halogen atoms, which are from separate first-order PBE0 runs in our DFT code.", "CCSD(T)": "On restricted Hartree–Fock orbitals with a frozen core, in def2-TZVPP, plus MP2's change on going to def2-QZVPP. It isn't extrapolated to a complete basis. Transition metals' outer s and p shells, and the d shells of Ga to Br and In to I, are correlated in these valence bases with no counterpoise correction, which overbinds their saddles and complexes (by up to 26 kJ/mol, or 39%, in a few tests in MP2).", "thermal_terms": "Ideal gases at 1 bar, of rigid rotors with unscaled harmonic vibrations, each in one conformer. The entropy of modes under about 100 cm⁻¹ is damped by Grimme's formula. All the methods share these terms."}, "known_errors": ["Against measurements on small molecules, ωB97M-V missed three of our five marks. Its reaction enthalpies are off by 7 kJ/mol on average (8%) in 27 cases with no transition metal, which passed, and by 20 (24%) in 14 with one, which missed. Its 16 rates of abstraction are off threefold on average, which passed. Its 12 other rates are off twentyfold, and their changes between like cases by 106%, which missed. The worst are its only two of transition metals: Ti(NMe2)4 with NH3 is ten million times too slow, for no known reason, and Fe(CO)4 with H2, which changes spin, 20,000 times too fast. Its 20 activation energies are off by 7 kJ/mol (42%), which missed. In that order CCSD(T), which lacks that Ti case, is off by 6%, 16%, elevenfold, eightfold and 21%. Four more cases have no calculated rate. Nearly all the rates are of silanes and germanes, and none is of Mo, W, Ru, Rh or Ir, nor of an exchange between centres, a silylation, an addition to an oxo or a transfer of O.", "In 47 random cases with a rate, most of them small, a separate search from other random starts gave one over ten times higher in 1 (2%), by 300,000 times, and over ten times lower in 2.", "DFT refines only the potential's lowest saddle for a stage, unless that fails. "], "molecules": {"HfF4": {"spin": "singlet", "reacting_bonds": ["Hf–F 1.90 Å, order 0.98"], "charges_e": ["Hf +1.07"], "dipole_D": 0.01, "symmetry_number": 12}, "Si2Cl6": {"spin": "singlet", "reacting_bonds": ["Si–Si 2.31 Å, order 0.90"], "charges_e": ["Si +0.24"], "dipole_D": 0.0, "symmetry_number": 6}, "Hf(SiCl3)F3": {"spin": "singlet", "reacting_bonds": ["Hf–Si 2.67 Å, order 0.72"], "charges_e": ["Hf +0.81"], "dipole_D": 1.0, "symmetry_number": 1}, "SiCl3F": {"spin": "singlet", "reacting_bonds": ["Si–F 1.58 Å, order 1.18"], "charges_e": ["Si +0.42"], "dipole_D": 0.54, "symmetry_number": 3}}, "reaction_enthalpy_at_298_K_kJ_mol": {"ωB97M-V": 68.7, "PW6B95-D3(BJ)": 69.8, "PBE0-D3(BJ)": 80.8, "r²SCAN-D4": 74.8, "CCSD(T)": 70.8, "range": "12.1 kJ/mol, 17% of their mean size", "signs": "agree"}, "of_which_zero_point_kJ_mol": 0.9, "reaction_entropy_at_298_K_J_mol_K": 25.2, "ωB97M-V_reaction_free_energy_at_1_bar_kJ_mol": {"100 °C": 59.2, "200 °C": 56.5, "300 °C": 53.9, "400 °C": 51.2}, "paths": [{"whole_spin": "singlet", "tries": 240, "path": "The lowest found, which DFT didn't confirm whole, so it has no rate. A lower one may exist.", "another_search": "Those tries were in two searches, of which the other found no path.", "stages": [{"no_saddle_in_DFT": "The potential has one between the reactants' complex and the products' complex. DFT converged one from it, but its descents didn't reach those minima.", "electronic_energy_of_the_potentials_saddle_over_the_free_reactants_kJ_mol": {"ωB97M-V": 118.6, "PW6B95-D3(BJ)": 115.9, "PBE0-D3(BJ)": 133.5, "r²SCAN-D4": 125.0, "range": "17.6 kJ/mol, 14% of their mean size", "signs": "agree"}}], "lowest_complexes_found": [{"what": "the products' complex", "enthalpy_over_the_free_reactants_at_298_K_kJ_mol": {"ωB97M-V": 26.6, "PW6B95-D3(BJ)": 28.0, "PBE0-D3(BJ)": 47.4, "r²SCAN-D4": 37.8, "range": "20.8 kJ/mol, 60% of their mean size", "signs": "agree"}, "entropy_at_298_K_J_mol_K": -148.6, "parting": ["Hf–F 2.42 Å, order 0.15", "Si–Si 4.22 Å, order 0.00"], "forming": ["Hf–Si 2.71 Å, order 0.66", "Si–F 1.62 Å, order 0.94"], "other_bonds_between_the_two": ["Hf–Cl 2.67 Å, order 0.42"], "charge_on_the_first_reactants_atoms_e": -0.19}]}], "notes_on_the_results": {"doubts": ["In the product an atom bridges the metal and a Si (Si–Cl 2.19 Å, order 0.86), which its formula doesn't show."]}, "run_times": ["search over shapes, conformers and spins, with the learned potential OrbMol-v2, 4 runs (5 to 8 atoms): 16 to 23 s each on 4 vCPUs (AMD EPYC).", "ωB97X-D3(BJ) relaxations and vibrations, and single points in four functionals, in PySCF, 4 runs (5 to 8 atoms): 80 to 576 s each on 8 vCPUs (AMD EPYC).", "search for a reaction's path, with the learned potential OrbMol-v2, 2 runs (13 atoms): 519 to 620 s each on 16 vCPUs (AMD EPYC).", "ωB97X-D3(BJ) relaxation of a complex, its vibrations, and single points in four functionals, in PySCF, 2 runs (13 atoms): 2,127 to 2,492 s each on 32 vCPUs (AMD EPYC).", "ωB97X-D3(BJ) saddle search and vibrations, and single points in four functionals, in PySCF (13 atoms): 8,885 s on 32 vCPUs (Intel Xeon).", "CCSD(T) in a triple-zeta basis, and MP2 in that and a quadruple-zeta one, in PySCF, 2 runs (5 atoms): 209 to 212 s each on 8 vCPUs (AMD EPYC).", "CCSD(T) in a triple-zeta basis, and MP2 in that and a quadruple-zeta one, in PySCF, 2 runs (8 atoms): 1,452 to 2,622 s each on 16 vCPUs (AMD EPYC, Intel Xeon)."]}